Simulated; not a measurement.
{"formula": "K3PdIn3O8", "space_group": "R-3m", "property": "effective masses", "method": {"name": "r²SCAN without spin–orbit coupling or phonons, as the bare bands' conductivity masses, averaged over each edge's carriers at 300 K", "program": "The DFT code and BoltzTraP2 26.3.1", "known_error": "We have no test on the edges of a gap that may lie between d levels, whose masses depend strongly on the functional."}, "notes": ["A carrier's mass is the harmonic mean over directions.", "The distance to the next band is the least at one k-point, among the states within 0.1 eV of the edge.", "Spin–orbit coupling on its heavy atoms can change the masses markedly.", "Coordinates of k are in the reciprocal axes of the conventional cell.", "The remaining notes are on the crystal's structure and ground state.", "The gap of an oxide of Zn, Cd, In or tetravalent Sn in r²SCAN is often half the real one."], "values": {"electron_mass_mₑ": 1.1, "electron_masses_by_direction_mₑ": {"in the ab plane": 0.89, "along c": 2.6}, "electron_density_of_states_mass_mₑ": 2.5, "effective_density_of_conduction_states_at_300_K_per_cm3": 9.9e+19, "conduction_bottom_at": "zone-boundary point k = (0, 0.5, 1)", "distance_to_the_next_conduction_band_eV": 0.55, "hole_mass_mₑ": 1.9, "hole_masses_by_direction_mₑ": {"in the ab plane": 1.4, "along c": 7.4}, "hole_density_of_states_mass_mₑ": 3.3, "effective_density_of_valence_states_at_300_K_per_cm3": 1.5e+20, "valence_top_at": "zone-boundary point k = (0, 0, 1.5)", "distance_to_the_next_valence_band_eV": 0.0}, "structure": {"cell": {"a": 6.479, "c": 18.48}, "sites": [["K", "9d", 0.5, 0, 0.5], ["Pd", "3a", 0, 0, 0], ["In", "9e", 0.5, 0, 0], ["O", "6c", 0, 0, 0.2725], ["O", "18h", 0.1555, 0.8445, 0.0579]], "relaxed_in": "r²SCAN", "starting_structure": "a guess, made by putting other elements into another crystal's structure, and relaxing or resizing it with learned potentials"}, "ground_state": {"method": "r²SCAN", "program": "dft", "energy_above_hull_meV_per_atom": 0, "magnetic_order": "none"}, "notes_on_the_results": {"notes": ["Two bands meet at the valence top, to within 5 meV."]}, "run_times": {"this_property": ["r²SCAN single point with band energies (15 atoms, 50 k-points, bands at 32 k-points): 20 s on 4 vCPUs (Intel Xeon).", "r²SCAN single point with band energies, 4 runs (15 atoms, 50 k-points): from 11 s (bands at 216 k-points) to 16 s (bands at 261 k-points) on 16 vCPUs (AMD EPYC), summing to 50 s.", "BoltzTraP2, band interpolation and Boltzmann transport (15 atoms, 6 bands, 469 irreducible k-points): 6 s on 4 vCPUs (AMD EPYC).", "Together these used 15 vCPU-minutes."]}}